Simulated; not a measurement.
{"series": "Wet etching by water, helped by ethylenediamine, with 3 further water molecules: Si–OSiH₃, with F or OSiH₃ on the centre", "what_changes": "the number of OSiH₃ groups on the centre", "about": "These values are gathered from the members' own records, and the series may have further members that aren't given here. A pair of members is compared in the methods that have both. The methods disagree on it if two put it in opposite orders, each by more than any stated margin, and it's otherwise too close to tell if one is within that margin. Signs are counted likewise. A percentage is null where the mean size is within the margin. Agreement between methods doesn't show that they're right.", "quantities": [{"quantity": "the free-energy barrier at 25 °C, in kJ/mol, as the largest rise from the separate reactants, their complex or an intermediate", "methods_and_checks": ["Each cluster is a free molecule, whose name gives the bond that breaks after a dash, or as atoms 1 and 2 of its SMILES, and one step's rate isn't a film's etch rate. The functionals' values are def2-TZVPD single points by PySCF 2.15.1, in SMD water unless another continuum is named, on B3LYP-D4's structures, which a learned potential proposed, and with B3LYP-D4's vibrations. Any CCSD(T) is Psi4 1.11's DLPNO, with MP2's correction to the basis limit and ωB97M-V's solvation. The separate reactants are the cluster alone, and the etchant with its waters, each at 1 mol/L but for water, which is pure. Every method's barrier is along the path whose top is the lowest found by ωB97M-V, though it may start from a minimum beside that path, and every method's highest free energy is on that same path, which needn't be the lowest by the other methods. These calculations missed their check against measurements. ωB97M-V's barriers are 13 kJ/mol (17%) off on average for molecules in water, and order 49 of 53 clearly different pairs rightly, but its differences are about as far off as the measured ones are large. Against films' etch rates it's 27 kJ/mol (30%) off for Si, Ge and their compounds, and 44 (54%) too low for metals' oxides. It orders only 24 of 35 clear pairs of films rightly, and wrongly makes nitride faster than silica in dilute HF, and Ge slower than Si in H₂O₂.", "Water's own path also runs in such a bath, so a barrier above water's doesn't mean that this etchant slows the step."], "members": [{"member": "SiF₃–OSiH₃", "note": "Associative. Its record lists a doubt.", "ωB97M-V": 39.0, "PBE0-D3(BJ)": 45.8, "r²SCAN-D4": 43.6, "LC-ωPBE-D3(BJ)": 40.4, "ωB97M-V in C-PCM": 43.9}, {"member": "Si(OSiH₃)F₂–OSiH₃", "note": "Associative.", "ωB97M-V": 51.3, "PBE0-D3(BJ)": 42.5, "r²SCAN-D4": 43.0, "LC-ωPBE-D3(BJ)": 47.7, "ωB97M-V in C-PCM": 52.6}, {"member": "Si(OSiH₃)₂F–OSiH₃", "note": "Associative.", "ωB97M-V": 42.2, "PBE0-D3(BJ)": 45.7, "r²SCAN-D4": 41.3, "LC-ωPBE-D3(BJ)": 42.6, "ωB97M-V in C-PCM": 45.1}], "agreement": {"margin": 4.0, "all methods": {"on_each_member's_sign": {"agree": 3, "disagree": 0}, "on_each_pair's_order": {"agree": 0, "disagree": 0, "too_close_to_tell": 3}}, "PBE0-D3(BJ) against ωB97M-V": {"on_each_member's_sign": {"agree": 3, "disagree": 0}, "on_each_pair's_order": {"agree": 0, "disagree": 0, "too_close_to_tell": 3}, "mean_difference": 0.5, "mean_absolute_difference_as_percent_of_the_mean_size": 14.4, "mean_absolute_difference_in_changes_between_members_as_percent_of_their_mean_size": 126.8}, "r²SCAN-D4 against ωB97M-V": {"on_each_member's_sign": {"agree": 3, "disagree": 0}, "on_each_pair's_order": {"agree": 0, "disagree": 0, "too_close_to_tell": 3}, "mean_difference": -1.53, "mean_absolute_difference_as_percent_of_the_mean_size": 10.4, "mean_absolute_difference_in_changes_between_members_as_percent_of_their_mean_size": 104.9}, "LC-ωPBE-D3(BJ) against ωB97M-V": {"on_each_member's_sign": {"agree": 3, "disagree": 0}, "on_each_pair's_order": {"agree": 2, "disagree": 0, "too_close_to_tell": 1}, "mean_difference": -0.6, "mean_absolute_difference_as_percent_of_the_mean_size": 4.1, "mean_absolute_difference_in_changes_between_members_as_percent_of_their_mean_size": 40.7}, "ωB97M-V in C-PCM against ωB97M-V": {"on_each_member's_sign": {"agree": 3, "disagree": 0}, "on_each_pair's_order": {"agree": 2, "disagree": 0, "too_close_to_tell": 1}, "mean_difference": 3.03, "mean_absolute_difference_as_percent_of_the_mean_size": 6.9, "mean_absolute_difference_in_changes_between_members_as_percent_of_their_mean_size": 29.3}}}, {"quantity": "the path's highest free energy above the separate reactants at 25 °C, in kJ/mol", "methods_and_checks": ["Each cluster is a free molecule, whose name gives the bond that breaks after a dash, or as atoms 1 and 2 of its SMILES, and one step's rate isn't a film's etch rate. The functionals' values are def2-TZVPD single points by PySCF 2.15.1, in SMD water unless another continuum is named, on B3LYP-D4's structures, which a learned potential proposed, and with B3LYP-D4's vibrations. Any CCSD(T) is Psi4 1.11's DLPNO, with MP2's correction to the basis limit and ωB97M-V's solvation. The separate reactants are the cluster alone, and the etchant with its waters, each at 1 mol/L but for water, which is pure. Every method's barrier is along the path whose top is the lowest found by ωB97M-V, though it may start from a minimum beside that path, and every method's highest free energy is on that same path, which needn't be the lowest by the other methods. These calculations missed their check against measurements. ωB97M-V's barriers are 13 kJ/mol (17%) off on average for molecules in water, and order 49 of 53 clearly different pairs rightly, but its differences are about as far off as the measured ones are large. Against films' etch rates it's 27 kJ/mol (30%) off for Si, Ge and their compounds, and 44 (54%) too low for metals' oxides. It orders only 24 of 35 clear pairs of films rightly, and wrongly makes nitride faster than silica in dilute HF, and Ge slower than Si in H₂O₂.", "Water's own path also runs in such a bath, so a barrier above water's doesn't mean that this etchant slows the step."], "members": [{"member": "SiF₃–OSiH₃", "ωB97M-V": 29.9, "PBE0-D3(BJ)": 31.7, "r²SCAN-D4": 28.3, "LC-ωPBE-D3(BJ)": 30.9, "ωB97M-V in C-PCM": 32.3}, {"member": "Si(OSiH₃)F₂–OSiH₃", "ωB97M-V": 34.8, "PBE0-D3(BJ)": 39.9, "r²SCAN-D4": 35.6, "LC-ωPBE-D3(BJ)": 38.8, "ωB97M-V in C-PCM": 32.0}, {"member": "Si(OSiH₃)₂F–OSiH₃", "ωB97M-V": 40.1, "PBE0-D3(BJ)": 45.7, "r²SCAN-D4": 41.3, "LC-ωPBE-D3(BJ)": 42.6, "ωB97M-V in C-PCM": 41.0}], "agreement": {"margin": 4.0, "all methods": {"on_each_member's_sign": {"agree": 3, "disagree": 0}, "on_each_pair's_order": {"agree": 1, "disagree": 0, "too_close_to_tell": 2}}, "PBE0-D3(BJ) against ωB97M-V": {"on_each_member's_sign": {"agree": 3, "disagree": 0}, "on_each_pair's_order": {"agree": 3, "disagree": 0}, "mean_difference": 4.17, "mean_absolute_difference_as_percent_of_the_mean_size": 11.9, "mean_absolute_difference_in_changes_between_members_as_percent_of_their_mean_size": 37.3}, "r²SCAN-D4 against ωB97M-V": {"on_each_member's_sign": {"agree": 3, "disagree": 0}, "on_each_pair's_order": {"agree": 3, "disagree": 0}, "mean_difference": 0.133, "mean_absolute_difference_as_percent_of_the_mean_size": 3.4, "mean_absolute_difference_in_changes_between_members_as_percent_of_their_mean_size": 27.5}, "LC-ωPBE-D3(BJ) against ωB97M-V": {"on_each_member's_sign": {"agree": 3, "disagree": 0}, "on_each_pair's_order": {"agree": 2, "disagree": 0, "too_close_to_tell": 1}, "mean_difference": 2.5, "mean_absolute_difference_as_percent_of_the_mean_size": 7.2, "mean_absolute_difference_in_changes_between_members_as_percent_of_their_mean_size": 29.4}, "ωB97M-V in C-PCM against ωB97M-V": {"on_each_member's_sign": {"agree": 3, "disagree": 0}, "on_each_pair's_order": {"agree": 2, "disagree": 0, "too_close_to_tell": 1}, "mean_difference": 0.167, "mean_absolute_difference_as_percent_of_the_mean_size": 5.8, "mean_absolute_difference_in_changes_between_members_as_percent_of_their_mean_size": 51.0}}}]}